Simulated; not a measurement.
{"material": "Fm-3m Au(100) on P-6m2 InSe(0001)", "family": "metals on semiconductors and insulators", "design": {"substrate": "InSe P-6m2", "film": "Au", "fit": 1}, "method": "One abrupt interface between two stoichiometric slabs in vacuum, at 0 K, with the film strained to the substrate. Indices are on the axes of each space group's standard setting. Each crystal was relaxed beforehand in r²SCAN+rVV10 in VASP. The learned potential PET-MAD ranked its faces and endings, and with D3 chose the arrangement, and but for magnetic metals and some other magnets set the film's thinning and inner displacements and each slab's far face, which DFT holds as they are. r²SCAN+rVV10 in our DFT code (PAW, 480 eV, dipole correction) relaxed up to 6 Å on each side of the interface, and the same atoms of each slab alone, for up to three pairs of endings. The values are those of the pair with the highest work of separation less the cost of its two cuts, which is the potential's less what the bare slabs gain in DFT. Band edges are those of the unstrained bulk crystals in HSE06, plus any spin–orbit shift from r²SCAN in VASP, lined up by the atoms' potentials in each slab's middle, and followed to the interface along any field there.", "check_against_measurements": {"summary": "The barriers were compared with published measurements on 249 pairs, whatever face was measured and with a pair's two barriers related by its measured gap, and were 0.45 eV off for electrons and 0.53 for holes (root mean square), with the largest misses on wide gaps. Their differences between two substrates under one metal beat predicting none, though for electrons only narrowly without the gaps of over 5 eV, but those between two metals on one substrate didn't: they were 0.44 eV off against 0.38, though 70% of those measured at 0.2 eV or more had the right sign. The works were compared with those of 62 pairs, mostly from liquid drops on ceramics or glass and then raised by 28% (the median by which the solid metals' calculated surface energies exceed their liquids' measured surface tensions), and were 0.76 J/m² too high on average, most of all on nitrides, SiC and diamond, and their differences were worse than predicting none (1.04 against 0.54 J/m²). The dipole is unchecked. Where two metals' barriers were calculated to differ by 0.65 eV or more, the measured difference was typically a third of that, so a ranking of metals is the calculation's, and may not hold in real contacts. The 25 electron barriers that were calculated at 0.6 eV or less, with 1.5 eV or more for holes, were 0.5 eV too low on average. About a fifth of the library was added after this comparison: most of its magnets, ordered alloys and semimetals, every crystal of over 24 atoms, and those with Pr, Nd or a noble gas. Eleven electron barriers with those metals, seven of them Cr's, were then 0.77 eV off, or 0.43 without Cr on BN, which was 2.2 eV too low. Three more were stopped unfinished.", "properties": {"electron barrier": {"bar": "missed, with an error in a change of substrate of 0.63 eV, against a bar of 0.40 and 1.31 for predicting no change", "least_change_taken_as_resolved": "0.65 eV"}, "hole barrier": {"bar": "missed, with an error in a change of substrate of 0.80 eV, against a bar of 0.40 and 1.71 for predicting no change", "least_change_taken_as_resolved": "0.8 eV"}}, "failed": {"a barrier's change between two metals on one substrate": "an error of 0.44 eV, against a bar of 0.40 and 0.38 for predicting no change", "work of separation": "an error in a change of 1.04 J/m², against a bar of 0.45 and 0.54 for predicting no change"}}, "warnings": ["Nothing tests how far the two crystals would react in time, or whether this interface could be grown. Other faces, endings or oxygen contents can give very different values."], "caution": "Some of these results are doubtful; see the notes after them.", "substrate": {"formula": "InSe", "space_group": "P-6m2", "lattice_lengths_A": [4.026, 4.026, 16.891], "face": "(0001)", "cells_in_the_ending": 1, "outer_planes_before_relaxing": "Se, In at 1.3 Å", "on_the_relaxed_bare_face": "each element's outermost atom lies at a depth of 0.0 Å for Se and 1.3 Å for In", "hse06_gap_eV": 1.1, "r2scan_rvv10_gap_without_spin_orbit_coupling_eV": 0.79, "spin_orbit_coupling_included": true, "bare_ionisation_energy_eV": 5.66, "bare_electron_affinity_eV": 4.56}, "film": {"formula": "Au", "space_group": "Fm-3m", "lattice_lengths_A": [4.112, 4.112, 4.112], "face": "(100)", "cells_in_the_ending": 1, "outer_planes_before_relaxing": "Au, Au at 2.1 Å", "note": "The lattice lengths are the unstrained crystal's, and the bare levels the strained film's.", "bare_work_function_eV": 5.15}, "fit": "5 cells of Au(100) on 3 of InSe(0001), with [001] along [11-20], in 42.1 Å² and 78 atoms; the film is strained by +1.8% and −2.1% in the plane and +0.3% along its normal", "values": {"electron_barrier_eV": -0.02, "hole_barrier_eV": 1.12, "work_of_separation_J_per_m2": 0.59, "shortest_distance_across_A": 2.77, "interface_dipole_eV": 0.61}, "standard_errors": {"electron_barrier_eV": 0.2, "hole_barrier_eV": 0.2, "interface_dipole_eV": 0.2}, "definitions": {"electron_barrier_eV": "The substrate's conduction edge less the Fermi level.", "hole_barrier_eV": "The Fermi level less the substrate's valence edge.", "work_of_separation_J_per_m2": "The energy to part the interface into two relaxed slabs, with the film still strained.", "shortest_distance_across_A": "The shortest distance between an atom of the substrate and one of the film.", "interface_dipole_eV": "How far joining raises the film's levels against the substrate's, from where a common vacuum level puts them.", "standard_errors": "Rough allowances for tied endings, a field in a slab, charge in r²SCAN's bands or a semimetal's gap on the k-mesh. They aren't statistical, and leave out the method's own error."}, "search": ["the learned potential PET-MAD, with D3's dispersion, relaxed 32 placings, and has a work of separation of 0.63 J/m² for this one", "InSe ends, before relaxing and in one cell of its face, in Se, In at 1.3 Å"], "other_endings": [], "bonding": "shortest distance across 2.77 Å (Au–Se, the film's atom first); contacts within 1.17 times their covalent radii and 0.7 Å of both atoms' shortest: Au–Se 4.7 per nm² at 2.77–2.79 Å", "structure": {"cell_A": [[4.026, 0.0, 0.0], [-2.013, 10.46, 0.0], [0.0, 0.0, 57.6]], "symbols": "Se In In Se Se In In Se Se In In Se Se In In Se Se In In Se Se In In Se Se In In Se Se In In Se Se In In Se Se In In Se Se In In Se Se In In Se Au Au Au Au Au Au Au Au Au Au Au Au Au Au Au Au Au Au Au Au Au Au Au Au Au Au Au Au Au Au", "substrate_atoms": 48, "positions_from_the_learned_potential_A": [[0.0, 0.01, 7.01], [0.0, 2.33, 8.28], [0.0, 2.32, 11.07], [0.0, 0.0, 12.34], [2.01, 1.16, 15.46], [0.0, 0.0, 16.73], [0.0, 0.0, 19.52], [2.01, 1.16, 20.78], [0.0, 0.0, 23.91], [0.0, 2.32, 25.17], [0.0, 2.32, 27.96], [0.0, 0.0, 29.23], [2.01, 1.16, 32.35], [0.0, 0.0, 33.61], [0.08, 0.0, 36.42], [2.12, 1.14, 37.76], [2.02, 3.49, 7.01], [2.02, 5.82, 8.28], [2.01, 5.81, 11.07], [2.01, 3.49, 12.34], [0.0, 4.65, 15.46], [2.01, 3.49, 16.73], [2.01, 3.49, 19.52], [0.0, 4.65, 20.78], [2.01, 3.49, 23.91], [2.01, 5.81, 25.17], [2.01, 5.81, 27.96], [2.01, 3.49, 29.23], [0.0, 4.65, 32.35], [2.01, 3.49, 33.62], [2.03, 3.46, 36.43], [-0.01, 4.67, 37.72], [0.0, 6.98, 7.01], [0.0, 9.3, 8.28], [0.0, 9.3, 11.07], [0.0, 6.97, 12.34], [2.01, 8.14, 15.46], [0.0, 6.97, 16.73], [0.0, 6.97, 19.52], [2.01, 8.14, 20.78], [0.0, 6.97, 23.91], [0.0, 9.3, 25.17], [0.0, 9.3, 27.96], [0.0, 6.97, 29.23], [2.01, 8.14, 32.35], [-0.0, 6.97, 33.59], [-0.01, 6.96, 36.37], [1.99, 8.1, 37.69], [-0.59, 3.29, 50.59], [1.43, 3.29, 48.54], [-0.58, 3.3, 46.47], [1.42, 3.31, 44.4], [-0.6, 3.32, 42.36], [1.42, 3.27, 40.35], [-0.59, 7.48, 50.59], [1.43, 7.48, 48.54], [-0.58, 7.48, 46.47], [1.44, 7.48, 44.38], [-0.56, 7.46, 42.27], [1.41, 7.49, 40.22], [1.43, 5.38, 50.59], [-0.59, 5.38, 48.54], [1.43, 5.39, 46.47], [-0.57, 5.4, 44.39], [1.44, 5.42, 42.28], [-0.61, 5.38, 40.23], [1.43, 1.2, 50.59], [3.44, 1.2, 48.54], [1.43, 1.21, 46.47], [3.42, 1.2, 44.41], [1.4, 1.2, 42.36], [3.45, 1.21, 40.29], [1.43, 9.57, 50.59], [-0.59, 9.57, 48.54], [1.43, 9.58, 46.47], [-0.59, 9.56, 44.4], [1.42, 9.56, 42.34], [-0.59, 9.6, 40.33]], "relaxed_positions_A": [[0.0, 0.01, 7.01], [0.0, 2.33, 8.28], [0.0, 2.32, 11.07], [0.0, 0.0, 12.34], [2.01, 1.16, 15.46], [0.0, 0.0, 16.73], [0.0, 0.0, 19.52], [2.01, 1.16, 20.78], [0.0, 0.0, 23.91], [0.0, 2.32, 25.17], [0.0, 2.32, 27.96], [0.0, 0.0, 29.23], [2.01, 1.16, 32.35], [0.0, 0.0, 33.62], [0.02, 0.01, 36.41], [2.04, 1.16, 37.72], [2.02, 3.49, 7.01], [2.02, 5.82, 8.28], [2.01, 5.81, 11.07], [2.01, 3.49, 12.34], [0.0, 4.65, 15.46], [2.01, 3.49, 16.73], [2.01, 3.49, 19.52], [0.0, 4.65, 20.78], [2.01, 3.49, 23.91], [2.01, 5.81, 25.17], [2.01, 5.81, 27.96], [2.01, 3.49, 29.23], [0.0, 4.65, 32.35], [2.01, 3.49, 33.62], [2.01, 3.47, 36.41], [-0.01, 4.66, 37.69], [0.0, 6.98, 7.01], [0.0, 9.3, 8.28], [0.0, 9.3, 11.07], [0.0, 6.97, 12.34], [2.01, 8.14, 15.46], [0.0, 6.97, 16.73], [0.0, 6.97, 19.52], [2.01, 8.14, 20.78], [0.0, 6.97, 23.91], [0.0, 9.3, 25.17], [0.0, 9.3, 27.96], [0.0, 6.97, 29.23], [2.01, 8.14, 32.35], [-0.0, 6.97, 33.6], [-0.02, 6.97, 36.38], [1.99, 8.12, 37.68], [-0.59, 3.29, 50.61], [1.43, 3.29, 48.57], [-0.58, 3.3, 46.49], [1.43, 3.32, 44.43], [-0.59, 3.3, 42.42], [1.43, 3.28, 40.4], [-0.59, 7.48, 50.61], [1.43, 7.47, 48.57], [-0.58, 7.48, 46.49], [1.43, 7.47, 44.42], [-0.57, 7.47, 42.36], [1.4, 7.49, 40.32], [1.43, 5.38, 50.61], [-0.59, 5.38, 48.57], [1.43, 5.39, 46.49], [-0.58, 5.4, 44.42], [1.44, 5.41, 42.36], [-0.62, 5.37, 40.32], [1.43, 1.2, 50.61], [3.44, 1.2, 48.57], [1.43, 1.21, 46.49], [3.44, 1.21, 44.44], [1.42, 1.2, 42.42], [3.47, 1.21, 40.37], [1.43, 9.57, 50.61], [-0.59, 9.57, 48.57], [1.43, 9.57, 46.49], [-0.58, 9.55, 44.43], [1.43, 9.57, 42.4], [-0.57, 9.59, 40.39]], "largest_force_eV_per_A": 0.01}, "notes_on_the_results": {"known_limit": "Against measurements of liquid metals on crystals with a gap, this method's works of separation did worse than predicting no change. They are those of ideal, clean faces, and can be many times the measured ones, above all on diamond, SiC and nitrides. ", "warnings": ["The Fermi level has reached r²SCAN's own conduction band, whose carriers hold it back, so the barriers are less sure. The edges are read just behind the relaxed atoms.", "A negative barrier's size isn't reliable, since the edges were corrected after the charge had settled, and the k-mesh misses the band's extremum. It means that there is little or no barrier, and that the other is about the gap."]}, "run_times": ["structure search with the learned potential PET-MAD and D3 (78 atoms): 90 s on 16 vCPUs (AMD EPYC).", "r²SCAN+rVV10 potentials and edges of a bulk crystal in our DFT code (8 atoms): 7 s on 16 vCPUs (AMD EPYC).", "HSE06 band edges of a bulk crystal in our DFT code (8 atoms): 10 s on 16 vCPUs (AMD EPYC).", "r²SCAN+rVV10 relaxation of a slab in our DFT code, 3 runs (30 to 78 atoms): 38 to 322 s each on 16 vCPUs (AMD EPYC).", "r²SCAN+rVV10 single point of a slab in our DFT code, 3 runs (30 to 78 atoms): 54 to 207 s each on 16 vCPUs (AMD EPYC)."]}